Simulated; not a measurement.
{"formula": "Bi7Nb3O18", "space_group": "P1", "property": "band gap", "method": {"name": "HSE06, without phonons or spin–orbit coupling, but for the values that name the coupling", "program": "dft", "known_error": "In our tests on 25 oxides of early transition metals to which it gave 2 to 4 eV, HSE06 missed the measured gap, mostly an edge of absorption, by 0.4 eV on average, and was usually too wide."}, "notes": ["The change that spin–orbit coupling makes to the gap is from HSE06 made self-consistent with it.", "Coordinates of k are in the reciprocal axes of the conventional cell."], "values": {"band_gap_eV": 3.26, "gap_type": "indirect", "valence_top_at": "zone-boundary point k = (0, 0.5, −0.5)", "conduction_bottom_at": "zone-boundary point k = (0.5, 0, −0.5)", "least_direct_gap_eV": 3.29, "least_direct_gap_at": "Γ", "band_gap_with_spin_orbit_eV": 3.25, "gap_type_with_spin_orbit": "direct, or nearly so", "least_direct_gap_with_spin_orbit_eV": 3.25}, "structure": {"cell": {"a": 6.668, "b": 7.623, "c": 16.656, "alpha": 103.24, "beta": 94.14, "gamma": 89.88}, "sites": [["Bi", "1a", 0, 0, 0], ["Bi", "1a", 0.0015, 0.4763, 0.9748], ["Bi", "1a", 0.1232, 0.5371, 0.6171], ["Bi", "1a", 0.1406, 0.034, 0.585], ["Bi", "1a", 0.2925, 0.9032, 0.7952], ["Bi", "1a", 0.3558, 0.3866, 0.7932], ["Bi", "1a", 0.4653, 0.7543, 0.0148], ["Bi", "1a", 0.4717, 0.2506, 0.0156], ["Bi", "1a", 0.6207, 0.8027, 0.6151], ["Bi", "1a", 0.6341, 0.2884, 0.5858], ["Bi", "1a", 0.6558, 0.0942, 0.1995], ["Bi", "1a", 0.7116, 0.5876, 0.1878], ["Bi", "1a", 0.9094, 0.7052, 0.4107], ["Bi", "1a", 0.9807, 0.2176, 0.4032], ["Nb", "1a", 0.1827, 0.8373, 0.1869], ["Nb", "1a", 0.1871, 0.3336, 0.1899], ["Nb", "1a", 0.4289, 0.4612, 0.4153], ["Nb", "1a", 0.4283, 0.9552, 0.409], ["Nb", "1a", 0.828, 0.6408, 0.7931], ["Nb", "1a", 0.832, 0.1337, 0.7889], ["O", "1a", 0.1171, 0.5028, 0.4337], ["O", "1a", 0.1224, 0.9274, 0.4429], ["O", "1a", 0.1278, 0.5774, 0.7581], ["O", "1a", 0.1327, 0.1736, 0.7752], ["O", "1a", 0.1322, 0.5953, 0.1989], ["O", "1a", 0.1592, 0.312, 0.0578], ["O", "1a", 0.1628, 0.7367, 0.0595], ["O", "1a", 0.2405, 0.0745, 0.1568], ["O", "1a", 0.2865, 0.8257, 0.6622], ["O", "1a", 0.3016, 0.9282, 0.2965], ["O", "1a", 0.3054, 0.9779, 0.9635], ["O", "1a", 0.3088, 0.3613, 0.2959], ["O", "1a", 0.3125, 0.4678, 0.9316], ["O", "1a", 0.3326, 0.3179, 0.644], ["O", "1a", 0.3511, 0.217, 0.4355], ["O", "1a", 0.4593, 0.9723, 0.5348], ["O", "1a", 0.4656, 0.6941, 0.39], ["O", "1a", 0.4696, 0.562, 0.5333], ["O", "1a", 0.4891, 0.3628, 0.1545], ["O", "1a", 0.4911, 0.7858, 0.1557], ["O", "1a", 0.5519, 0.0939, 0.8005], ["O", "1a", 0.5569, 0.6995, 0.7945], ["O", "1a", 0.6403, 0.0342, 0.0708], ["O", "1a", 0.6926, 1.0045, 0.3986], ["O", "1a", 0.6964, 0.3936, 0.3994], ["O", "1a", 0.7347, 0.5231, 0.0625], ["O", "1a", 0.7759, 0.1363, 0.6702], ["O", "1a", 0.7879, 0.5348, 0.6638], ["O", "1a", 0.8018, 0.4079, 0.8187], ["O", "1a", 0.8816, 0.7772, 0.5374], ["O", "1a", 0.8963, 0.8797, 0.7609], ["O", "1a", 0.9068, 0.1592, 0.9102], ["O", "1a", 0.9094, 0.8968, 0.1963], ["O", "1a", 0.9101, 0.2941, 0.2004], ["O", "1a", 0.9254, 0.7499, 0.9043], ["O", "1a", 0.9693, 0.2602, 0.5312]], "relaxed_in": "r²SCAN", "starting_structure": "a guess, made by putting other elements into another crystal's structure, and relaxing or resizing it with learned potentials"}, "ground_state": {"method": "r²SCAN", "program": "dft", "energy_above_hull_meV_per_atom": 1, "band_gap_eV": 2.5, "band_gap_with_spin_orbit_eV": 2.5, "magnetic_order": "none"}, "run_times": {"this_property": ["HSE06 single point with band energies, 2 runs (56 atoms): 77 s (9 k-points, bands at 2 k-points) and 1.9 min (12 k-points, bands at 6 k-points) on 32 vCPUs (AMD EPYC).", "HSE06+SOC single point with band energies (56 atoms, 9 k-points, bands at 2 k-points): 74 min on 8 vCPUs (Intel Xeon).", "Together these used 12 vCPU-hours."]}}